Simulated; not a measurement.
{"material": "I-42d AgAlTe₂(101) on R-3m Bi₂GeTe₄(0001)", "family": "junctions of semiconductors and insulators", "design": {"substrate": "Bi2GeTe4", "film": "AgAlTe2", "fit": 1}, "method": "One abrupt interface between two stoichiometric slabs in vacuum, at 0 K, with the film strained to the substrate. Indices are on the axes of each space group's standard setting. Each crystal was relaxed beforehand in r²SCAN+rVV10 in VASP. The learned potential PET-MAD ranked its faces and endings, and with D3 chose the arrangement, and but for magnetic metals and some other magnets set the film's thinning and inner displacements and each slab's far face, which DFT holds as they are. r²SCAN+rVV10 in our DFT code (PAW, 480 eV, dipole correction) relaxed up to 6 Å on each side of the interface, and the same atoms of each slab alone, for up to three pairs of endings. The values are those of the pair with the highest work of separation less the cost of its two cuts, which is the potential's less what the bare slabs gain in DFT. Band edges are those of the unstrained bulk crystals in HSE06, plus any spin–orbit shift, lined up by the atoms' potentials in each slab's middle, and followed to the interface along any field there. The spin–orbit shifts of Bi₂GeTe₄ are HSE06's own, on that build. They're how far the whole zone's edges move, against the mean potential, when the coupling is turned on. The spin–orbit shifts of AgAlTe₂ are from r²SCAN in VASP.", "check_against_measurements": {"summary": "The valence offsets were compared with published measurements on 103 pairs, whatever face was measured, and the conduction offsets on 40, many of them derived from measured gaps. They were 0.91 and 0.93 eV off (root mean square). Half of the valence offsets were within 0.38 eV, but 19 missed by over 1 eV, and the worst by 3.9 eV. Sorted afterwards, those with a face that is said to be made neutral by a partly filled plane, or with a warning of a field, did no better than predicting no change, and those with a gap of over 6 eV were about 1.2 eV off. The work and the dipole are unchecked. About a fifth of the library was added after this comparison: most of its magnets, ordered alloys and semimetals, every crystal of over 24 atoms, and those with Pr, Nd or a noble gas.", "properties": {"valence offset": {"bar": "missed, with a mean error in a change of 0.92 eV, against a bar of 0.35 and 1.76 for predicting no change", "least_change_taken_as_resolved": "0.95 eV"}, "conduction offset": {"bar": "missed, with a mean error in a change of 0.70 eV, against a bar of 0.35 and 1.42 for predicting no change", "least_change_taken_as_resolved": "0.95 eV"}}}, "known_limit": "Our DFT code often warns that a k-mesh, which is shifted off Γ, lacks the crystal's symmetry. For 107 bulk crystals with that warning, the HSE06 gaps were within 0.1 eV of VASP's. Its effect on the slabs is untested.", "warnings": ["Nothing tests how far the two crystals would react in time, or whether this interface could be grown. Other faces, endings or oxygen contents can give very different values."], "caution": "Some of these results are doubtful; see the notes after them.", "substrate": {"formula": "Bi2GeTe4", "space_group": "R-3m", "lattice_lengths_A": [4.333, 4.333, 42.277], "face": "(0001)", "cells_in_the_ending": 1, "outer_planes_before_relaxing": "Te, Bi at 1.7 Å", "on_the_relaxed_bare_face": "each element's outermost atom lies at a depth of 0.0 Å for Te, 1.7 Å for Bi and 5.5 Å for Ge", "hse06_gap_eV": 0.11, "r2scan_rvv10_gap_without_spin_orbit_coupling_eV": 0.88, "spin_orbit_coupling_included": true, "bare_ionisation_energy_eV": 5.12, "bare_electron_affinity_eV": 5.01}, "film": {"formula": "AgAlTe2", "space_group": "I-42d", "lattice_lengths_A": [6.338, 6.338, 12.03], "face": "(101)", "cells_in_the_ending": 1, "outer_planes_before_relaxing": "Ag, Te at 0.7 Å, Ag at 1.4 Å, Te at 2.2 Å", "on_the_relaxed_bare_face": "each element's outermost atom lies at a depth of 0.0 Å for Te, 0.8 Å for Ag and 2.3 Å for Al", "note": "The lattice lengths are the unstrained crystal's, and the bare levels the strained film's.", "hse06_gap_eV": 1.96, "r2scan_rvv10_gap_without_spin_orbit_coupling_eV": 1.71, "spin_orbit_coupling_included": true, "bare_ionisation_energy_eV": 5.44, "bare_electron_affinity_eV": 3.48}, "fit": "3 cells of AgAlTe₂(101) on 8 of Bi₂GeTe₄(0001), with [11-1] along [10-10], in 130.1 Å² and 208 atoms; the film is strained by +1.9% and −1.2% in the plane and −0.1% along its normal", "values": {"valence_offset_eV": -0.09, "conduction_offset_eV": 1.76, "work_of_separation_J_per_m2": 0.22, "shortest_distance_across_A": 2.94, "interface_dipole_eV": 0.23, "alignment": "between types I and II, as the two valence edges are nearly level"}, "standard_errors": {}, "definitions": {"valence_offset_eV": "The film's valence edge less the substrate's.", "conduction_offset_eV": "The film's conduction edge less the substrate's.", "work_of_separation_J_per_m2": "The energy to part the interface into two relaxed slabs, with the film still strained.", "shortest_distance_across_A": "The shortest distance between an atom of the substrate and one of the film.", "interface_dipole_eV": "How far joining raises the film's levels against the substrate's, from where a common vacuum level puts them."}, "search": ["the learned potential PET-MAD, with D3's dispersion, relaxed 32 placings of 2 pairs of endings, and has a work of separation of 0.23 J/m² for this one", "Bi₂GeTe₄ ends, before relaxing and in one cell of its face, in Te, Bi at 1.7 Å", "AgAlTe₂ ends, before relaxing and in one cell of its face, in Ag, Te at 0.7 Å, Ag at 1.4 Å, Te at 2.2 Å"], "other_endings": ["in the same DFT with AgAlTe₂ ending in Te, Al at 0.6 Å, Te at 1.3 Å, Al at 2.0 Å, which ranks 0.04 J/m² behind: valence offset −0.51 eV, conduction offset +1.35 eV, dipole −0.07 eV and work of separation 0.19 J/m², with a bare ionisation energy of 5.55 eV for AgAlTe₂ and Te–Te nearest across (its joined cell's furthest atom, of Al, moved 0.82 Å)"], "bonding": "shortest distance across 2.94 Å (Ag–Te, the film's atom first); contacts within 1.17 times their covalent radii and 0.7 Å of both atoms' shortest: Ag–Te 2.3 per nm² at 2.94–3.17 Å", "structure": {"cell_A": [[0.0, 7.504, 0.0], [-17.33, 0.0, 0.0], [0.0, 0.0, 64.0]], "symbols": "Te Bi Te Ge Te Bi Te Te Bi Te Ge Te Bi Te Te Bi Te Ge Te Bi Te Te Bi Te Ge Te Bi Te Te Bi Te Ge Te Bi Te Te Bi Te Ge Te Bi Te Te Bi Te Ge Te Bi Te Te Bi Te Ge Te Bi Te Te Bi Te Ge Te Bi Te Te Bi Te Ge Te Bi Te Te Bi Te Ge Te Bi Te Te Bi Te Ge Te Bi Te Te Bi Te Ge Te Bi Te Te Bi Te Ge Te Bi Te Te Bi Te Ge Te Bi Te Te Bi Te Ge Te Bi Te Te Al Te Al Te Ag Te Ag Te Al Te Al Te Ag Te Ag Te Al Te Al Te Ag Te Ag Te Al Te Al Te Ag Te Ag Te Al Te Al Te Ag Te Ag Te Al Te Al Te Ag Te Ag Te Al Te Al Te Ag Te Ag Te Al Te Al Te Ag Te Ag Te Al Te Al Te Ag Te Ag Te Al Te Al Te Ag Te Ag Te Al Te Al Te Ag Te Ag Te Al Te Al Te Ag Te Ag", "substrate_atoms": 112, "positions_from_the_learned_potential_A": [[-10.83, 1.25, 7.56], [-15.16, 3.75, 9.31], [-13.0, 2.5, 11.41], [-10.83, 1.25, 13.05], [-15.16, 3.75, 14.7], [-13.0, 2.5, 16.79], [-10.83, 1.25, 18.54], [-10.83, 3.75, 21.66], [-13.0, 2.5, 23.4], [-10.83, 1.25, 25.5], [-13.0, 0.0, 27.14], [-12.99, 2.5, 28.8], [-10.84, 1.25, 30.92], [-13.1, 0.01, 32.63], [-12.99, 5.0, 7.56], [-17.32, 0.0, 9.31], [-15.16, 6.26, 11.41], [-13.0, 5.0, 13.05], [-17.33, 7.5, 14.7], [-15.16, 6.25, 16.79], [-13.0, 5.0, 18.54], [-13.0, 7.5, 21.66], [-15.16, 6.25, 23.4], [-13.0, 5.0, 25.5], [-15.16, 3.75, 27.14], [-15.18, 6.25, 28.8], [-12.96, 5.0, 30.84], [-15.06, 3.76, 32.58], [-6.5, 1.25, 7.56], [-10.83, 3.75, 9.31], [-8.66, 2.5, 11.41], [-6.5, 1.25, 13.05], [-10.83, 3.75, 14.7], [-8.67, 2.5, 16.79], [-6.5, 1.25, 18.54], [-6.5, 3.75, 21.66], [-8.67, 2.5, 23.4], [-6.5, 1.25, 25.5], [-8.67, 0.0, 27.14], [-8.68, 2.53, 28.85], [-6.47, 1.25, 30.91], [-8.63, 0.07, 32.7], [-8.66, 5.0, 7.56], [-12.99, 0.0, 9.31], [-10.83, 6.26, 11.41], [-8.67, 5.0, 13.05], [-13.0, 7.5, 14.7], [-10.83, 6.25, 16.79], [-8.67, 5.0, 18.54], [-8.67, 7.5, 21.66], [-10.83, 6.25, 23.4], [-8.67, 5.0, 25.5], [-10.83, 3.75, 27.14], [-10.81, 6.27, 28.76], [-8.66, 4.97, 30.91], [-10.84, 3.72, 32.64], [-2.16, 1.25, 7.56], [-6.49, 3.75, 9.31], [-4.33, 2.5, 11.41], [-2.17, 1.25, 13.05], [-6.5, 3.75, 14.7], [-4.33, 2.5, 16.79], [-2.17, 1.25, 18.54], [-2.17, 3.75, 21.66], [-4.33, 2.5, 23.4], [-2.17, 1.25, 25.5], [-4.33, 0.0, 27.14], [-4.33, 2.47, 28.76], [-2.15, 1.2, 30.87], [-4.28, 7.41, 32.57], [-4.33, 5.0, 7.56], [-8.66, 0.0, 9.31], [-6.5, 6.26, 11.41], [-4.33, 5.0, 13.05], [-8.67, 7.5, 14.7], [-6.5, 6.25, 16.79], [-4.33, 5.0, 18.54], [-4.33, 7.5, 21.66], [-6.5, 6.25, 23.4], [-4.33, 5.0, 25.5], [-6.5, 3.75, 27.14], [-6.53, 6.27, 28.78], [-4.37, 4.97, 30.82], [-6.5, 3.79, 32.65], [-15.16, 1.25, 7.56], [-2.16, 3.75, 9.31], [-17.33, 2.5, 11.41], [-15.16, 1.25, 13.05], [-2.17, 3.75, 14.7], [-17.33, 2.5, 16.79], [-15.16, 1.25, 18.54], [-15.16, 3.75, 21.66], [-17.33, 2.5, 23.4], [-15.16, 1.25, 25.5], [0.0, 0.0, 27.14], [-0.02, 2.53, 28.77], [-15.2, 1.25, 30.86], [-0.0, 0.01, 32.69], [-17.33, 5.0, 7.56], [-4.33, 0.0, 9.31], [-2.16, 6.26, 11.41], [-17.33, 5.0, 13.05], [-4.33, 7.5, 14.7], [-2.17, 6.25, 16.79], [-17.33, 5.0, 18.54], [-0.0, 7.5, 21.66], [-2.17, 6.25, 23.4], [-17.33, 5.0, 25.5], [-2.17, 3.75, 27.14], [-2.15, 6.25, 28.79], [-17.31, 5.02, 30.93], [-2.25, 3.75, 32.6], [-8.57, 6.71, 56.44], [-10.35, 0.51, 55.17], [-16.14, 0.55, 55.52], [-12.55, 4.18, 54.57], [-12.1, 6.71, 53.82], [-14.51, 0.53, 53.26], [-7.84, 5.57, 52.43], [-10.23, 6.81, 51.75], [-15.56, 6.92, 50.92], [-12.05, 3.13, 50.33], [-11.65, 5.62, 49.64], [-13.83, 6.94, 48.95], [-13.23, 1.91, 48.33], [-9.79, 5.72, 47.57], [-9.11, 0.81, 46.83], [-11.52, 2.02, 46.14], [-11.04, 4.64, 45.32], [-13.31, 5.84, 44.73], [-12.91, 0.84, 44.03], [-15.08, 2.15, 43.34], [-8.71, 7.13, 42.73], [-11.05, 0.93, 41.97], [-16.14, 1.02, 41.23], [-12.77, 4.74, 40.54], [-12.29, 7.35, 39.72], [-14.56, 1.01, 39.12], [-8.37, 6.03, 38.48], [-10.58, 7.32, 37.73], [-15.79, 7.33, 37.1], [-6.46, 6.72, 36.68], [-10.98, 6.18, 35.46], [-13.59, 6.77, 35.64], [-14.35, 4.21, 56.44], [-16.12, 5.51, 55.17], [-4.58, 5.56, 55.52], [-1.0, 1.68, 54.57], [-0.54, 4.21, 53.82], [-2.96, 5.53, 53.26], [-13.62, 3.07, 52.43], [-16.01, 4.3, 51.75], [-4.01, 4.42, 50.92], [-0.5, 0.63, 50.33], [-0.1, 3.12, 49.64], [-2.28, 4.44, 48.95], [-1.68, 6.91, 48.33], [-15.57, 3.22, 47.57], [-14.88, 5.81, 46.83], [-17.29, 7.02, 46.14], [-16.82, 2.14, 45.32], [-1.76, 3.34, 44.73], [-1.35, 5.84, 44.03], [-3.53, 7.15, 43.34], [-14.48, 4.63, 42.73], [-16.82, 5.93, 41.97], [-4.59, 6.03, 41.23], [-1.22, 2.24, 40.54], [-0.76, 4.87, 39.73], [-3.02, 6.05, 39.11], [-14.19, 3.53, 38.49], [-16.39, 4.82, 37.74], [-4.31, 4.88, 37.14], [-12.21, 4.15, 36.75], [-16.95, 3.78, 35.48], [-2.27, 4.17, 35.51], [-2.8, 1.71, 56.44], [-4.57, 3.01, 55.17], [-10.36, 3.05, 55.52], [-6.78, 6.68, 54.57], [-6.32, 1.71, 53.82], [-8.73, 3.03, 53.26], [-2.07, 0.57, 52.43], [-4.46, 1.8, 51.75], [-9.78, 1.92, 50.92], [-6.28, 5.63, 50.33], [-5.88, 0.62, 49.64], [-8.05, 1.93, 48.95], [-7.45, 4.41, 48.33], [-4.02, 0.72, 47.57], [-3.33, 3.31, 46.83], [-5.74, 4.52, 46.14], [-5.26, 7.14, 45.32], [-7.53, 0.84, 44.73], [-7.13, 3.34, 44.03], [-9.31, 4.65, 43.34], [-2.93, 2.12, 42.73], [-5.27, 3.43, 41.97], [-10.36, 3.52, 41.23], [-6.99, 7.24, 40.54], [-6.55, 2.35, 39.76], [-8.8, 3.51, 39.1], [-2.65, 1.06, 38.47], [-4.87, 2.37, 37.75], [-10.02, 2.32, 37.09], [-0.67, 1.65, 36.73], [-5.44, 1.4, 35.47], [-8.16, 1.35, 35.28]], "relaxed_positions_A": [[-10.83, 1.25, 7.56], [-15.16, 3.75, 9.31], [-13.0, 2.5, 11.41], [-10.83, 1.25, 13.05], [-15.16, 3.75, 14.7], [-13.0, 2.5, 16.79], [-10.83, 1.25, 18.54], [-10.83, 3.75, 21.66], [-13.0, 2.5, 23.4], [-10.83, 1.25, 25.5], [-13.0, 0.0, 27.14], [-12.99, 2.51, 28.8], [-10.84, 1.26, 30.93], [-13.1, 0.03, 32.64], [-12.99, 5.0, 7.56], [-17.32, 0.0, 9.31], [-15.16, 6.26, 11.41], [-13.0, 5.0, 13.05], [-17.33, 7.5, 14.7], [-15.16, 6.25, 16.79], [-13.0, 5.0, 18.54], [-13.0, 7.5, 21.66], [-15.16, 6.25, 23.4], [-13.0, 5.0, 25.5], [-15.16, 3.75, 27.14], [-15.18, 6.25, 28.81], [-12.97, 5.01, 30.85], [-15.06, 3.78, 32.57], [-6.5, 1.25, 7.56], [-10.83, 3.75, 9.31], [-8.66, 2.5, 11.41], [-6.5, 1.25, 13.05], [-10.83, 3.75, 14.7], [-8.67, 2.5, 16.79], [-6.5, 1.25, 18.54], [-6.5, 3.75, 21.66], [-8.67, 2.5, 23.4], [-6.5, 1.25, 25.5], [-8.67, 0.0, 27.14], [-8.68, 2.54, 28.86], [-6.48, 1.25, 30.93], [-8.64, 0.08, 32.72], [-8.66, 5.0, 7.56], [-12.99, 0.0, 9.31], [-10.83, 6.26, 11.41], [-8.67, 5.0, 13.05], [-13.0, 7.5, 14.7], [-10.83, 6.25, 16.79], [-8.67, 5.0, 18.54], [-8.67, 7.5, 21.66], [-10.83, 6.25, 23.4], [-8.67, 5.0, 25.5], [-10.83, 3.75, 27.14], [-10.8, 6.28, 28.76], [-8.65, 4.98, 30.91], [-10.83, 3.74, 32.64], [-2.16, 1.25, 7.56], [-6.49, 3.75, 9.31], [-4.33, 2.5, 11.41], [-2.17, 1.25, 13.05], [-6.5, 3.75, 14.7], [-4.33, 2.5, 16.79], [-2.17, 1.25, 18.54], [-2.17, 3.75, 21.66], [-4.33, 2.5, 23.4], [-2.17, 1.25, 25.5], [-4.33, 0.0, 27.14], [-4.33, 2.47, 28.76], [-2.16, 1.21, 30.86], [-4.28, 7.41, 32.56], [-4.33, 5.0, 7.56], [-8.66, 0.0, 9.31], [-6.5, 6.26, 11.41], [-4.33, 5.0, 13.05], [-8.67, 7.5, 14.7], [-6.5, 6.25, 16.79], [-4.33, 5.0, 18.54], [-4.33, 7.5, 21.66], [-6.5, 6.25, 23.4], [-4.33, 5.0, 25.5], [-6.5, 3.75, 27.14], [-6.53, 6.28, 28.79], [-4.36, 4.98, 30.81], [-6.5, 3.79, 32.65], [-15.16, 1.25, 7.56], [-2.16, 3.75, 9.31], [-17.33, 2.5, 11.41], [-15.16, 1.25, 13.05], [-2.17, 3.75, 14.7], [-17.33, 2.5, 16.79], [-15.16, 1.25, 18.54], [-15.16, 3.75, 21.66], [-17.33, 2.5, 23.4], [-15.16, 1.25, 25.5], [0.0, 0.0, 27.14], [-0.02, 2.54, 28.77], [-15.18, 1.26, 30.86], [0.0, 0.03, 32.67], [-17.33, 5.0, 7.56], [-4.33, 0.0, 9.31], [-2.16, 6.26, 11.41], [-17.33, 5.0, 13.05], [-4.33, 7.5, 14.7], [-2.17, 6.25, 16.79], [-17.33, 5.0, 18.54], [0.0, 7.5, 21.66], [-2.17, 6.25, 23.4], [-17.33, 5.0, 25.5], [-2.17, 3.75, 27.14], [-2.15, 6.26, 28.79], [-17.32, 5.02, 30.93], [-2.26, 3.76, 32.61], [-8.56, 6.71, 56.45], [-10.34, 0.51, 55.19], [-16.13, 0.55, 55.53], [-12.54, 4.18, 54.58], [-12.09, 6.71, 53.83], [-14.5, 0.52, 53.27], [-7.83, 5.56, 52.44], [-10.22, 6.8, 51.76], [-15.55, 6.92, 50.93], [-12.04, 3.12, 50.34], [-11.64, 5.62, 49.65], [-13.82, 6.93, 48.96], [-13.22, 1.9, 48.34], [-9.78, 5.71, 47.58], [-9.1, 0.8, 46.84], [-11.51, 2.02, 46.15], [-11.03, 4.63, 45.33], [-13.3, 5.84, 44.74], [-12.9, 0.83, 44.05], [-15.07, 2.14, 43.36], [-8.7, 7.12, 42.74], [-11.04, 0.93, 41.98], [-16.13, 1.02, 41.24], [-12.76, 4.73, 40.55], [-12.28, 7.34, 39.73], [-14.55, 1.01, 39.12], [-8.37, 6.04, 38.49], [-10.58, 7.31, 37.73], [-15.78, 7.33, 37.11], [-6.44, 6.71, 36.7], [-11.01, 6.18, 35.46], [-13.59, 6.77, 35.67], [-14.34, 4.2, 56.45], [-16.11, 5.51, 55.19], [-4.57, 5.55, 55.53], [-0.99, 1.67, 54.58], [-0.53, 4.2, 53.83], [-2.95, 5.53, 53.27], [-13.61, 3.06, 52.44], [-16.0, 4.3, 51.76], [-4.0, 4.42, 50.93], [-0.49, 0.62, 50.34], [-0.09, 3.12, 49.65], [-2.26, 4.43, 48.96], [-1.67, 6.91, 48.34], [-15.56, 3.21, 47.58], [-14.87, 5.8, 46.84], [-17.28, 7.02, 46.15], [-16.8, 2.13, 45.33], [-1.75, 3.34, 44.74], [-1.34, 5.83, 44.05], [-3.52, 7.15, 43.36], [-14.47, 4.62, 42.74], [-16.81, 5.93, 41.98], [-4.57, 6.02, 41.24], [-1.21, 2.23, 40.55], [-0.75, 4.86, 39.75], [-3.01, 6.06, 39.12], [-14.17, 3.54, 38.49], [-16.39, 4.82, 37.75], [-4.29, 4.88, 37.14], [-12.21, 4.14, 36.75], [-16.97, 3.76, 35.5], [-2.27, 4.17, 35.54], [-2.78, 1.7, 56.45], [-4.56, 3.01, 55.19], [-10.35, 3.05, 55.53], [-6.77, 6.68, 54.58], [-6.31, 1.7, 53.83], [-8.72, 3.02, 53.27], [-2.05, 0.56, 52.44], [-4.45, 1.8, 51.76], [-9.77, 1.92, 50.93], [-6.27, 5.62, 50.34], [-5.87, 0.61, 49.65], [-8.04, 1.93, 48.96], [-7.44, 4.4, 48.34], [-4.0, 0.71, 47.58], [-3.32, 3.3, 46.84], [-5.73, 4.52, 46.15], [-5.25, 7.14, 45.33], [-7.52, 0.84, 44.74], [-7.12, 3.33, 44.05], [-9.3, 4.65, 43.36], [-2.92, 2.12, 42.74], [-5.26, 3.43, 41.98], [-10.35, 3.52, 41.24], [-6.98, 7.24, 40.55], [-6.54, 2.35, 39.77], [-8.79, 3.51, 39.1], [-2.65, 1.08, 38.48], [-4.88, 2.37, 37.77], [-10.01, 2.3, 37.09], [-0.67, 1.62, 36.75], [-5.46, 1.41, 35.48], [-8.15, 1.34, 35.33]], "largest_force_eV_per_A": 0.018}, "notes_on_the_results": {"warnings": ["Spin–orbit coupling may close or invert Bi₂GeTe₄'s gap, so its edges may be out by a few tenths of an eV.", "Alone, the slab of AgAlTe₂ has rearranged, moving an atom of Ag by 1.4 Å. Its bare levels are that slab's, and the work is measured against it.", "The comparison with measurements had no search of the whole zone, and took every spin–orbit shift from r²SCAN, so it doesn't test how the edges of Bi₂GeTe₄ are found here."]}, "run_times": ["structure search with the learned potential PET-MAD and D3 (208 atoms): 319 s on 16 vCPUs (AMD EPYC).", "r²SCAN+rVV10 potentials and edges of a bulk crystal in our DFT code, 2 runs (7 to 8 atoms): 5 to 7 s each on 16 vCPUs (AMD EPYC).", "HSE06 band edges of a bulk crystal in our DFT code, 2 runs (7 to 8 atoms): 14 to 17 s each on 16 vCPUs (AMD EPYC).", "r²SCAN+rVV10 relaxation of a slab in our DFT code, 5 runs (96 to 208 atoms): 77 to 1,234 s each on 16 vCPUs (Intel Xeon).", "r²SCAN+rVV10 single point of a slab in our DFT code, 2 runs (208 atoms): 351 to 395 s each on 60 vCPUs (Intel Xeon).", "r²SCAN+rVV10 single point of a slab in our DFT code, 3 runs (96 to 112 atoms): 195 to 575 s each on 16 vCPUs (Intel Xeon).", "HSE06 band edges of Bi₂GeTe₄, at listed points and over the zone, in our DFT code (7 atoms): 21 s on 16 vCPUs (Intel Xeon).", "HSE06 band edges of Bi₂GeTe₄ over the zone, without and with spin–orbit coupling, each started from r²SCAN, in our DFT code (7 atoms): 93 s on 16 vCPUs (Intel Xeon).", "HSE06 band edges of AgAlTe₂, at listed points and over the zone, in our DFT code (8 atoms): 18 s on 16 vCPUs (AMD EPYC)."]}